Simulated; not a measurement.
{"material": "C2/m Ni₃Sn₄(20-1) on Fm-3m Li₃Sb(111)", "family": "metals on semiconductors and insulators", "design": {"substrate": "Li3Sb", "film": "Ni3Sn4", "fit": 1}, "method": "One abrupt interface between two stoichiometric slabs in vacuum, at 0 K, with the film strained to the substrate. Indices are on the axes of each space group's standard setting. Each crystal was relaxed beforehand in r²SCAN+rVV10 in VASP. The learned potential PET-MAD ranked its faces and endings, and with D3 chose the arrangement, and but for magnetic metals and some other magnets set the film's thinning and inner displacements and each slab's far face, which DFT holds as they are. r²SCAN+rVV10 in our DFT code (PAW, 480 eV, dipole correction) relaxed up to 6 Å on each side of the interface, and the same atoms of each slab alone, for up to three pairs of endings. The values are those of the pair with the highest work of separation less the cost of its two cuts, which is the potential's less what the bare slabs gain in DFT. Band edges are those of the unstrained bulk crystals in HSE06, plus any spin–orbit shift from r²SCAN in VASP, lined up by the atoms' potentials in each slab's middle, and followed to the interface along any field there.", "check_against_measurements": {"summary": "The barriers were compared with published measurements on 249 pairs, whatever face was measured and with a pair's two barriers related by its measured gap, and were 0.45 eV off for electrons and 0.53 for holes (root mean square), with the largest misses on wide gaps. Their differences between two substrates under one metal beat predicting none, though for electrons only narrowly without the gaps of over 5 eV, but those between two metals on one substrate didn't: they were 0.44 eV off against 0.38, though 70% of those measured at 0.2 eV or more had the right sign. The works were compared with those of 62 pairs, mostly from liquid drops on ceramics or glass and then raised by 28% (the median by which the solid metals' calculated surface energies exceed their liquids' measured surface tensions), and were 0.76 J/m² too high on average, most of all on nitrides, SiC and diamond, and their differences were worse than predicting none (1.04 against 0.54 J/m²). The dipole is unchecked. Where two metals' barriers were calculated to differ by 0.65 eV or more, the measured difference was typically a third of that, so a ranking of metals is the calculation's, and may not hold in real contacts. The 25 electron barriers that were calculated at 0.6 eV or less, with 1.5 eV or more for holes, were 0.5 eV too low on average. About a fifth of the library was added after this comparison: most of its magnets, ordered alloys and semimetals, every crystal of over 24 atoms, and those with Pr, Nd or a noble gas. Eleven electron barriers with those metals, seven of them Cr's, were then 0.77 eV off, or 0.43 without Cr on BN, which was 2.2 eV too low. Three more were stopped unfinished.", "properties": {"electron barrier": {"bar": "missed, with an error in a change of substrate of 0.63 eV, against a bar of 0.40 and 1.31 for predicting no change", "least_change_taken_as_resolved": "0.65 eV"}, "hole barrier": {"bar": "missed, with an error in a change of substrate of 0.80 eV, against a bar of 0.40 and 1.71 for predicting no change", "least_change_taken_as_resolved": "0.8 eV"}}, "failed": {"a barrier's change between two metals on one substrate": "an error of 0.44 eV, against a bar of 0.40 and 0.38 for predicting no change", "work of separation": "an error in a change of 1.04 J/m², against a bar of 0.45 and 0.54 for predicting no change"}}, "known_limit": "Against measurements of liquid metals on crystals with a gap, this method's works of separation did worse than predicting no change. They are those of ideal, clean faces, and can be many times the measured ones, above all on diamond, SiC and nitrides. Our DFT code often warns that a k-mesh, which is shifted off Γ, lacks the crystal's symmetry. For 107 bulk crystals with that warning, the HSE06 gaps were within 0.1 eV of VASP's. Its effect on the slabs is untested.", "warnings": ["Nothing tests how far the two crystals would react in time, or whether this interface could be grown. Other faces, endings or oxygen contents can give very different values."], "caution": "Some of these results are doubtful; see the notes after them.", "substrate": {"formula": "Li3Sb", "space_group": "Fm-3m", "lattice_lengths_A": [6.526, 6.526, 6.526], "face": "(111)", "cells_in_the_ending": 2, "outer_planes_before_relaxing": "Li, Li₂ at 0.9 Å, Sb₂ at 1.9 Å, Li₂ at 2.8 Å", "on_the_relaxed_bare_face": "each element's outermost atom lies at a depth of 0.0 Å for Li and 1.2 Å for Sb", "hse06_gap_eV": 1.03, "r2scan_rvv10_gap_without_spin_orbit_coupling_eV": 1.08, "spin_orbit_coupling_included": true, "bare_ionisation_energy_eV": 2.93, "bare_electron_affinity_eV": 1.9}, "film": {"formula": "Ni3Sn4", "space_group": "C2/m", "lattice_lengths_A": [12.135, 4.041, 5.201], "face": "(20-1)", "cells_in_the_ending": 1, "outer_planes_before_relaxing": "Sn, Ni at 0.3 Å, Ni at 0.7 Å, Ni at 1.2 Å", "on_the_relaxed_bare_face": "each element's outermost atom lies at a depth of 0.0 Å for Sn and 0.5 Å for Ni", "note": "The lattice lengths are the unstrained crystal's, and the bare levels the strained film's.", "bare_work_function_eV": 4.42}, "fit": "4 cells of Ni₃Sn₄(20-1) on 6 of Li₃Sb(111), with [010] along [11-2], in 110.6 Å² and 228 atoms; the film is strained by +0.6% and −1.1% in the plane and +0.4% along its normal", "values": {"electron_barrier_eV": 0.66, "hole_barrier_eV": 0.37, "work_of_separation_J_per_m2": 1.07, "shortest_distance_across_A": 2.47, "interface_dipole_eV": 1.86}, "standard_errors": {}, "definitions": {"electron_barrier_eV": "The substrate's conduction edge less the Fermi level.", "hole_barrier_eV": "The Fermi level less the substrate's valence edge.", "work_of_separation_J_per_m2": "The energy to part the interface into two relaxed slabs, with the film still strained.", "shortest_distance_across_A": "The shortest distance between an atom of the substrate and one of the film.", "interface_dipole_eV": "How far joining raises the film's levels against the substrate's, from where a common vacuum level puts them."}, "search": ["the learned potential PET-MAD, with D3's dispersion, relaxed 32 placings of 3 pairs of endings, and has a work of separation of 1.28 J/m² for this one", "Li₃Sb(111) is made neutral by a partly filled outer plane, and ends, before relaxing and in 2 cells of its face, in Li, Li₂ at 0.9 Å, Sb₂ at 1.9 Å, Li₂ at 2.8 Å", "Ni₃Sn₄ ends, before relaxing and in one cell of its face, in Sn, Ni at 0.3 Å, Ni at 0.7 Å, Ni at 1.2 Å"], "other_endings": ["in the same DFT with Ni₃Sn₄ ending in Sn, Sn at 1.3 Å, Ni at 1.7 Å, Ni at 2.1 Å (the cut goes through a plane of Sn₂, and leaves it partly filled, with Sn), which ranks 0.37 J/m² behind: electron barrier 0.95 eV, hole barrier 0.08 eV, dipole +1.58 eV and work of separation 0.71 J/m², with a bare work function of 4.43 eV for Ni₃Sn₄ and Ni–Li nearest across (its joined cell's furthest atom, of Li, moved 1.91 Å; less sure, for charge in r²SCAN's own bands, a rearranged joined cell and a rearranged bare slab)", "in the same DFT with Ni₃Sn₄ ending in Sn₂, Sn at 1.6 Å, Ni at 1.9 Å, Ni at 2.4 Å, which ranks 0.38 J/m² behind: electron barrier 1.06 eV, hole barrier −0.03 eV, dipole +1.76 eV and work of separation 0.69 J/m², with a bare work function of 4.73 eV for Ni₃Sn₄ and Sn–Li nearest across (its joined cell's furthest atom, of Li, moved 1.47 Å; less sure, for charge in r²SCAN's own bands, a negative barrier, a rearranged joined cell and a rearranged bare slab)"], "bonding": "shortest distance across 2.47 Å (Ni–Li, the film's atom first); contacts within 1.17 times their covalent radii and 0.7 Å of both atoms' shortest: Ni–Li 16.3 per nm² at 2.47–2.94 Å, Sn–Li 12.7 per nm² at 2.66–3.12 Å, Ni–Sb 3.6 per nm² at 2.88–2.92 Å, Sn–Sb 1.8 per nm² at 3.07–3.08 Å", "structure": {"cell_A": [[-6.922, -3.996, 0.0], [6.922, -11.988, 0.0], [0.0, 0.0, 48.0]], "symbols": "Li Li Li Sb Sb Li Li Li Li Li Li Sb Sb Li Li Li Li Li Li Sb Sb Li Li Li Li Li Li Sb Sb Li Li Li Li Li Li Sb Sb Li Li Li Li Li Li Sb Sb Li Li Li Li Li Li Sb Sb Li Li Li Li Li Li Sb Sb Li Li Li Li Li Li Sb Sb Li Li Li Li Li Li Sb Sb Li Li Li Li Li Li Sb Sb Li Li Li Li Li Li Sb Sb Li Li Li Li Li Li Sb Sb Li Li Li Li Li Li Sb Sb Li Li Li Li Li Li Sb Sb Li Li Li Li Li Li Sb Sb Li Li Li Li Li Li Sb Sb Li Li Li Li Li Li Sb Sb Li Li Li Sn Sn Sn Ni Ni Ni Sn Sn Sn Sn Ni Ni Ni Sn Sn Sn Sn Ni Ni Ni Sn Sn Sn Sn Ni Ni Ni Sn Sn Sn Sn Ni Ni Ni Sn Sn Sn Sn Ni Ni Ni Sn Sn Sn Sn Ni Ni Ni Sn Sn Sn Sn Ni Ni Ni Sn Sn Sn Sn Ni Ni Ni Sn Sn Sn Sn Ni Ni Ni Sn Sn Sn Sn Ni Ni Ni Sn Sn Sn Sn Ni Ni Ni Sn", "substrate_atoms": 144, "positions_from_the_learned_potential_A": [[4.6, -8.01, 6.61], [-2.16, -6.58, 7.04], [2.13, -6.77, 7.14], [2.36, -9.3, 8.02], [-2.38, -9.37, 7.76], [-2.3, -11.98, 9.05], [-0.04, -8.02, 8.65], [0.11, -10.61, 9.9], [2.21, -6.72, 9.85], [2.33, -9.31, 10.81], [-2.32, -9.34, 10.71], [-2.31, -11.99, 11.72], [0.0, -7.99, 11.72], [0.0, -10.66, 12.66], [2.31, -6.66, 12.66], [0.0, -5.33, 13.6], [-2.31, -9.32, 13.6], [-2.31, -11.99, 14.55], [0.0, -7.99, 14.55], [0.0, -10.66, 15.49], [2.31, -6.66, 15.49], [0.0, -5.33, 16.43], [-2.31, -9.32, 16.43], [4.61, -7.99, 17.37], [0.0, -7.99, 17.37], [0.0, -10.66, 18.31], [2.31, -6.66, 18.31], [0.0, -5.33, 19.25], [-2.31, -9.32, 19.25], [4.61, -7.99, 20.2], [0.0, -7.99, 20.2], [-2.31, -6.66, 21.14], [2.31, -6.66, 21.14], [0.0, -5.33, 22.08], [-2.31, -9.32, 22.08], [4.6, -8.07, 22.99], [0.05, -7.99, 22.9], [-2.35, -6.82, 23.88], [2.43, -6.52, 23.83], [-0.11, -5.53, 24.91], [-2.41, -9.38, 26.51], [4.55, -8.1, 25.75], [-0.15, -8.14, 25.52], [-2.26, -6.61, 26.61], [2.12, -6.74, 26.56], [-0.21, -5.14, 28.01], [4.41, -7.9, 28.33], [-0.27, -7.94, 27.92], [2.29, -4.01, 6.61], [-4.47, -2.59, 7.04], [-0.17, -2.77, 7.14], [0.05, -5.3, 8.02], [-4.69, -5.37, 7.76], [-4.6, -7.99, 9.05], [-2.35, -4.03, 8.65], [-2.2, -6.62, 9.9], [-0.09, -2.72, 9.85], [0.02, -5.32, 10.81], [-4.63, -5.34, 10.71], [2.31, -4.0, 11.72], [-2.31, -4.0, 11.72], [-2.31, -6.66, 12.66], [0.0, -2.66, 12.66], [-2.31, -1.33, 13.6], [-4.61, -5.33, 13.6], [2.31, -4.0, 14.55], [-2.31, -4.0, 14.55], [-2.31, -6.66, 15.49], [0.0, -2.66, 15.49], [-2.31, -1.33, 16.43], [-4.61, -5.33, 16.43], [-4.61, -7.99, 17.37], [-2.31, -4.0, 17.37], [-2.31, -6.66, 18.31], [0.0, -2.66, 18.31], [-2.31, -1.33, 19.25], [-4.61, -5.33, 19.25], [-4.61, -7.99, 20.2], [-2.31, -4.0, 20.2], [-4.61, -2.66, 21.14], [0.0, -2.66, 21.14], [-2.31, -1.33, 22.08], [-4.61, -5.33, 22.08], [2.27, -3.97, 22.87], [-2.26, -3.98, 23.08], [-4.6, -2.71, 23.84], [0.11, -2.64, 24.04], [-2.42, -1.45, 24.71], [-4.4, -5.19, 25.21], [-4.59, -7.98, 25.54], [-2.08, -3.87, 26.16], [2.43, -14.48, 26.6], [0.39, -2.54, 27.06], [-2.0, -1.28, 27.64], [-4.29, -8.0, 28.1], [-4.16, -5.06, 28.12], [-0.01, -0.01, 6.61], [0.14, -10.58, 7.04], [4.44, -10.76, 7.14], [-2.26, -1.31, 8.02], [-0.07, -13.37, 7.76], [-6.91, -3.99, 9.05], [2.27, -12.02, 8.65], [-4.51, -2.62, 9.9], [4.52, -10.72, 9.85], [-2.28, -1.32, 10.81], [-0.01, -13.33, 10.71], [-6.92, -4.0, 11.72], [2.31, -11.99, 11.72], [-4.61, -2.66, 12.66], [4.61, -10.66, 12.66], [2.31, -9.32, 13.6], [0.0, -13.32, 13.6], [-6.92, -4.0, 14.55], [2.31, -11.99, 14.55], [-4.61, -2.66, 15.49], [4.61, -10.66, 15.49], [2.31, -9.32, 16.43], [0.0, -13.32, 16.43], [-6.92, -4.0, 17.37], [2.31, -11.99, 17.37], [-4.61, -2.66, 18.31], [4.61, -10.66, 18.31], [2.31, -9.32, 19.25], [0.0, -13.32, 19.25], [-6.92, -4.0, 20.2], [2.31, -11.99, 20.2], [0.0, -10.66, 21.14], [4.61, -10.66, 21.14], [2.31, -9.32, 22.08], [0.0, -13.32, 22.08], [6.88, -11.96, 23.14], [2.28, -11.96, 23.05], [-0.18, -10.61, 23.99], [4.59, -10.66, 24.0], [2.24, -9.1, 24.65], [0.21, -13.25, 24.84], [0.05, -15.93, 26.05], [2.36, -11.83, 25.79], [-0.17, -10.84, 26.96], [4.32, -10.61, 27.43], [1.97, -9.35, 27.6], [-0.07, -13.54, 27.89], [2.11, -12.08, 28.31], [-3.02, -3.03, 41.39], [-0.09, -4.1, 41.19], [-0.79, -6.9, 39.82], [-2.12, -4.59, 39.41], [-3.52, -2.17, 39.05], [0.33, -4.84, 38.55], [-1.03, -2.48, 38.42], [-1.66, -5.38, 36.95], [2.97, -13.41, 36.7], [-1.13, -2.31, 35.38], [-0.75, -6.97, 35.06], [-2.13, -4.58, 34.63], [-3.5, -2.17, 34.21], [0.34, -4.85, 33.86], [4.86, -12.67, 32.48], [-2.6, -3.75, 32.37], [0.25, -4.66, 30.84], [-1.19, -2.27, 30.68], [1.0, -13.95, 30.24], [-2.13, -4.59, 30.05], [-3.51, -2.43, 29.52], [2.17, -8.02, 41.39], [5.1, -9.1, 41.19], [4.4, -11.89, 39.82], [3.08, -9.59, 39.41], [1.68, -7.17, 39.05], [5.52, -9.84, 38.55], [4.16, -7.48, 38.42], [3.53, -10.38, 36.95], [1.24, -6.41, 36.7], [4.07, -7.31, 35.38], [4.44, -11.96, 35.06], [3.07, -9.57, 34.63], [1.69, -7.21, 34.23], [5.53, -9.85, 33.84], [3.19, -5.77, 32.64], [2.63, -8.81, 32.33], [5.48, -9.59, 30.75], [4.09, -7.32, 30.79], [-0.75, -6.93, 30.21], [3.1, -9.6, 29.88], [1.82, -7.24, 29.57], [0.44, -1.03, 41.39], [-3.55, -6.1, 41.19], [2.67, -4.9, 39.82], [1.35, -2.6, 39.41], [-0.05, -0.17, 39.05], [-3.13, -6.84, 38.55], [-4.49, -4.48, 38.42], [1.8, -3.39, 36.95], [6.43, -11.41, 36.7], [-4.59, -4.31, 35.38], [2.71, -4.97, 35.06], [1.34, -2.58, 34.63], [-0.06, -0.21, 34.2], [-3.13, -6.85, 33.83], [1.42, -14.75, 32.59], [0.83, -1.82, 32.3], [-3.31, -6.66, 30.73], [-4.62, -4.35, 30.75], [4.42, -11.94, 29.95], [1.23, -2.58, 29.75], [0.06, -0.29, 29.52], [-1.29, -10.02, 41.39], [1.64, -11.1, 41.19], [0.94, -13.89, 39.82], [-0.38, -11.59, 39.41], [-1.78, -9.17, 39.05], [2.06, -11.84, 38.55], [0.7, -9.48, 38.42], [0.07, -12.38, 36.95], [-2.22, -8.41, 36.7], [0.6, -9.3, 35.38], [0.98, -13.96, 35.06], [-0.4, -11.57, 34.63], [-1.75, -9.2, 34.24], [2.07, -11.85, 33.89], [-0.3, -7.73, 32.58], [-0.8, -10.78, 32.3], [1.97, -11.66, 30.93], [0.62, -9.24, 30.7], [2.72, -4.99, 30.35], [-0.31, -11.5, 29.76], [-1.76, -9.3, 29.67]], "relaxed_positions_A": [[4.6, -8.01, 6.61], [-2.16, -6.58, 7.04], [2.13, -6.77, 7.14], [2.36, -9.3, 8.02], [-2.38, -9.37, 7.76], [-2.3, -11.98, 9.05], [-0.04, -8.02, 8.65], [0.11, -10.61, 9.9], [2.21, -6.72, 9.85], [2.33, -9.31, 10.81], [-2.32, -9.34, 10.71], [-2.31, -11.99, 11.72], [0.0, -7.99, 11.72], [0.0, -10.66, 12.66], [2.31, -6.66, 12.66], [0.0, -5.33, 13.6], [-2.31, -9.32, 13.6], [-2.31, -11.99, 14.55], [0.0, -7.99, 14.55], [0.0, -10.66, 15.49], [2.31, -6.66, 15.49], [0.0, -5.33, 16.43], [-2.31, -9.32, 16.43], [4.61, -7.99, 17.37], [0.0, -7.99, 17.37], [0.0, -10.66, 18.31], [2.31, -6.66, 18.31], [0.0, -5.33, 19.25], [-2.31, -9.32, 19.25], [4.61, -7.99, 20.2], [0.0, -7.99, 20.2], [-2.31, -6.66, 21.14], [2.31, -6.66, 21.14], [0.0, -5.33, 22.08], [-2.31, -9.32, 22.08], [4.6, -8.08, 23.0], [0.06, -7.99, 22.91], [-2.33, -6.8, 23.89], [2.42, -6.53, 23.86], [-0.08, -5.49, 24.96], [-2.41, -9.37, 26.6], [4.54, -8.08, 25.77], [-0.17, -8.12, 25.54], [-2.26, -6.61, 26.64], [2.12, -6.73, 26.61], [-0.22, -5.11, 28.06], [4.43, -7.89, 28.36], [-0.26, -7.94, 27.96], [2.29, -4.01, 6.61], [-4.47, -2.59, 7.04], [-0.17, -2.77, 7.14], [0.05, -5.3, 8.02], [-4.69, -5.37, 7.76], [-4.6, -7.99, 9.05], [-2.35, -4.03, 8.65], [-2.2, -6.62, 9.9], [-0.09, -2.72, 9.85], [0.02, -5.32, 10.81], [-4.63, -5.34, 10.71], [2.31, -4.0, 11.72], [-2.31, -4.0, 11.72], [-2.31, -6.66, 12.66], [0.0, -2.66, 12.66], [-2.31, -1.33, 13.6], [-4.61, -5.33, 13.6], [2.31, -4.0, 14.55], [-2.31, -4.0, 14.55], [-2.31, -6.66, 15.49], [0.0, -2.66, 15.49], [-2.31, -1.33, 16.43], [-4.61, -5.33, 16.43], [-4.61, -7.99, 17.37], [-2.31, -4.0, 17.37], [-2.31, -6.66, 18.31], [0.0, -2.66, 18.31], [-2.31, -1.33, 19.25], [-4.61, -5.33, 19.25], [-4.61, -7.99, 20.2], [-2.31, -4.0, 20.2], [-4.61, -2.66, 21.14], [0.0, -2.66, 21.14], [-2.31, -1.33, 22.08], [-4.61, -5.33, 22.08], [2.27, -3.97, 22.89], [-2.26, -3.98, 23.08], [-4.6, -2.71, 23.87], [0.12, -2.63, 24.04], [-2.41, -1.45, 24.74], [-4.4, -5.2, 25.22], [-4.57, -7.97, 25.57], [-2.09, -3.88, 26.15], [2.44, -14.48, 26.64], [0.38, -2.54, 27.03], [-2.0, -1.29, 27.67], [-4.3, -7.98, 28.13], [-4.18, -5.07, 28.13], [-0.01, -0.01, 6.61], [0.14, -10.58, 7.04], [4.44, -10.76, 7.14], [-2.26, -1.31, 8.02], [-0.07, -13.37, 7.76], [-6.91, -3.99, 9.05], [2.27, -12.02, 8.65], [-4.51, -2.62, 9.9], [4.52, -10.72, 9.85], [-2.28, -1.32, 10.81], [-0.01, -13.33, 10.71], [-6.92, -4.0, 11.72], [2.31, -11.99, 11.72], [-4.61, -2.66, 12.66], [4.61, -10.66, 12.66], [2.31, -9.32, 13.6], [0.0, -13.32, 13.6], [-6.92, -4.0, 14.55], [2.31, -11.99, 14.55], [-4.61, -2.66, 15.49], [4.61, -10.66, 15.49], [2.31, -9.32, 16.43], [0.0, -13.32, 16.43], [-6.92, -4.0, 17.37], [2.31, -11.99, 17.37], [-4.61, -2.66, 18.31], [4.61, -10.66, 18.31], [2.31, -9.32, 19.25], [0.0, -13.32, 19.25], [-6.92, -4.0, 20.2], [2.31, -11.99, 20.2], [0.0, -10.66, 21.14], [4.61, -10.66, 21.14], [2.31, -9.32, 22.08], [0.0, -13.32, 22.08], [6.88, -11.96, 23.14], [2.28, -11.96, 23.06], [-0.2, -10.6, 24.01], [4.6, -10.66, 23.98], [2.21, -9.12, 24.68], [0.2, -13.23, 24.86], [0.06, -15.93, 26.09], [2.36, -11.82, 25.82], [-0.16, -10.83, 26.95], [4.33, -10.6, 27.49], [1.99, -9.34, 27.63], [-0.07, -13.52, 27.93], [2.12, -12.08, 28.35], [-3.03, -3.03, 41.45], [-0.1, -4.1, 41.25], [-0.8, -6.9, 39.88], [-2.12, -4.6, 39.47], [-3.52, -2.17, 39.12], [0.33, -4.84, 38.61], [-1.03, -2.49, 38.48], [-1.67, -5.38, 37.01], [2.96, -13.41, 36.76], [-1.13, -2.31, 35.44], [-0.76, -6.97, 35.12], [-2.13, -4.58, 34.69], [-3.5, -2.19, 34.29], [0.34, -4.87, 33.89], [4.86, -12.7, 32.54], [-2.61, -3.77, 32.42], [0.22, -4.66, 30.86], [-1.2, -2.27, 30.72], [1.01, -13.96, 30.28], [-2.14, -4.6, 30.11], [-3.51, -2.44, 29.57], [2.16, -8.02, 41.45], [5.09, -9.1, 41.25], [4.4, -11.89, 39.88], [3.07, -9.59, 39.47], [1.67, -7.17, 39.12], [5.52, -9.84, 38.61], [4.16, -7.48, 38.48], [3.52, -10.38, 37.01], [1.23, -6.41, 36.76], [4.06, -7.31, 35.44], [4.43, -11.96, 35.12], [3.06, -9.57, 34.69], [1.7, -7.22, 34.32], [5.54, -9.86, 33.88], [3.19, -5.76, 32.69], [2.63, -8.8, 32.38], [5.48, -9.57, 30.74], [4.07, -7.3, 30.84], [-0.75, -6.96, 30.28], [3.11, -9.63, 29.93], [1.83, -7.27, 29.61], [0.43, -1.03, 41.45], [-3.56, -6.1, 41.25], [2.66, -4.9, 39.88], [1.34, -2.6, 39.47], [-0.06, -0.17, 39.12], [-3.13, -6.84, 38.61], [-4.49, -4.48, 38.48], [1.79, -3.39, 37.01], [6.42, -11.41, 36.76], [-4.59, -4.31, 35.44], [2.7, -4.97, 35.12], [1.33, -2.58, 34.69], [-0.05, -0.23, 34.28], [-3.12, -6.86, 33.86], [1.4, -14.76, 32.64], [0.84, -1.84, 32.34], [-3.32, -6.67, 30.72], [-4.62, -4.34, 30.8], [4.42, -11.96, 30.03], [1.22, -2.59, 29.79], [0.06, -0.31, 29.59], [-1.3, -10.02, 41.45], [1.63, -11.1, 41.25], [0.93, -13.89, 39.88], [-0.39, -11.59, 39.47], [-1.79, -9.17, 39.12], [2.06, -11.84, 38.61], [0.7, -9.48, 38.48], [0.06, -12.38, 37.01], [-2.23, -8.41, 36.76], [0.6, -9.3, 35.44], [0.97, -13.96, 35.12], [-0.4, -11.57, 34.69], [-1.74, -9.22, 34.32], [2.07, -11.87, 33.92], [-0.28, -7.74, 32.64], [-0.8, -10.79, 32.35], [1.96, -11.66, 30.97], [0.6, -9.22, 30.74], [2.7, -5.0, 30.38], [-0.3, -11.48, 29.79], [-1.77, -9.31, 29.7]], "largest_force_eV_per_A": 0.02}, "notes_on_the_results": {"warnings": ["Li₃Sb's bare levels, and so the dipole, are those of its partly filled plane, and may be far from a real surface's. So may the line-up, where the crystals hardly bond.", "The joined cell has rearranged, moving an atom of Li in Li₃Sb by 2.7 Å, and another search could end elsewhere.", "Alone, the slab of Li₃Sb has rearranged, moving an atom of Li by 2.8 Å, much as in the joined cell. Its bare levels are that slab's, and the work is measured against it."]}, "run_times": ["structure search with the learned potential PET-MAD and D3 (228 atoms): 415 s on 16 vCPUs (AMD EPYC).", "r²SCAN+rVV10 potentials and edges of a bulk crystal in our DFT code (4 atoms): 6 s on 16 vCPUs (AMD EPYC).", "HSE06 band edges of a bulk crystal in our DFT code (4 atoms): 6 s on 16 vCPUs (AMD EPYC).", "r²SCAN+rVV10 relaxation of a slab in our DFT code, 7 runs (84 to 228 atoms): 121 to 657 s each on 16 vCPUs (AMD EPYC).", "r²SCAN+rVV10 single point of a slab in our DFT code, 7 runs (84 to 228 atoms): 89 to 461 s each on 16 vCPUs (AMD EPYC, Intel Xeon)."]}